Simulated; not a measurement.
{"material": "amorphous Si₅₀Ta₃₉Sc₁₁ oxide", "family": "silicate, aluminate and oxynitride glasses", "design": {"Al": 0, "Mg": 0, "Sr": 0, "La": 0, "Y": 0, "Sc": 11, "Ta": 39, "Ti": 0, "nitrogen": 0}, "nominal_atomic_percent": {"Si": 15.92, "Ta": 12.42, "Sc": 3.5, "O": 68.15}, "method": "One small cell of this glass, which a learned potential quenched from the melt. r²SCAN in the DFT code relaxed the atoms without spin, in a cell whose volume the potential had set, and HSE06 was run on the result. A gap lies between a cell's highest filled and lowest empty levels at Γ, so tail and defect states count. The formation energy is from the elements' crystals and O₂ and N₂ molecules, with no correction. The quench is many orders of magnitude faster than any real melt's, and the glass has no hydrogen or pores, so a deposited film may be denser or lighter. This composition may crystallise or unmix when it is really melted.", "check_against_measurements": "None of these values has been checked against measurements.", "atoms_in_the_cell": {"O": 54, "Sc": 2, "Si": 13, "Ta": 10}, "shows_crystalline_order": false, "formation_energy_ev_per_atom": -2.991, "r2scan_gap_ev": 4.221, "hse06_gap_ev": 5.336, "relaxation": {"converged": true, "steps": 10, "energy_change_ev": -0.204, "largest_force_left_ev_per_angstrom": 0.032}, "structure_from_the_learned_potential": {"cubic_cell_side_angstrom": 10.62, "positions_angstrom": {"O": [[10.188, 8.025, 10.442], [4.637, 5.365, 9.641], [3.752, 8.271, 7.338], [5.784, 5.588, 1.451], [8.57, 0.38, 4.62], [10.577, 7.767, 4.589], [10.135, 9.922, 6.306], [7.189, 2.236, 3.389], [3.586, 6.91, 1.871], [4.134, 0.152, 6.106], [6.07, 7.418, 8.399], [7.477, 10.36, 2.356], [9.544, 5.528, 0.106], [0.227, 7.641, 7.228], [6.363, 1.63, 5.817], [10.532, 4.695, 8.458], [1.852, 9.232, 5.716], [5.977, 8.011, 2.542], [4.588, 5.568, 6.72], [4.41, 3.426, 0.685], [0.012, 6.598, 2.233], [9.071, 2.608, 9.427], [2.203, 1.26, 3.458], [10.024, 5.323, 5.985], [1.572, 6.514, 0.221], [2.13, 1.139, 7.535], [6.464, 9.642, 7.004], [6.958, 4.216, 10.233], [4.709, 2.989, 4.389], [7.102, 1.117, 8.578], [3.784, 7.874, 9.982], [5.004, 10.408, 3.258], [5.486, 9.824, 0.746], [4.813, 5.976, 3.913], [1.749, 5.669, 5.186], [2.259, 3.733, 6.965], [3.349, 1.036, 0.405], [9.556, 0.028, 9.136], [2.532, 2.966, 9.468], [4.306, 10.405, 8.708], [9.166, 1.564, 7.007], [2.345, 6.206, 8.186], [8.001, 4.985, 7.719], [1.474, 9.462, 8.678], [0.116, 1.718, 4.894], [1.734, 2.822, 1.398], [7.371, 7.256, 6.112], [8.485, 8.376, 8.213], [9.602, 1.463, 2.42], [6.926, 4.145, 5.273], [4.477, 2.31, 7.74], [0.453, 4.051, 3.442], [2.434, 9.078, 0.925], [8.736, 5.722, 4.012]], "Sc": [[3.782, 4.881, 5.094], [3.945, 1.005, 4.275]], "Si": [[2.991, 2.642, 0.378], [6.016, 9.623, 2.305], [0.381, 8.583, 5.881], [8.725, 1.293, 8.547], [9.71, 0.788, 5.696], [5.086, 6.633, 2.485], [2.863, 2.529, 7.932], [5.463, 4.612, 0.187], [2.789, 7.492, 0.618], [10.606, 6.642, 0.624], [7.077, 8.209, 7.432], [8.206, 0.959, 3.148], [6.321, 2.781, 4.667]], "Ta": [[8.706, 4.446, 9.389], [4.306, 6.621, 8.221], [8.077, 5.532, 5.829], [3.857, 9.938, 10.504], [0.012, 5.878, 4.007], [5.675, 0.762, 7.352], [2.78, 9.878, 7.255], [1.095, 5.307, 7.166], [10.226, 8.901, 8.789], [0.676, 2.232, 3.009]]}}, "structure_relaxed_by_dft": {"cubic_cell_side_angstrom": 10.62, "positions_angstrom": {"O": [[10.209, 8.037, 10.452], [4.656, 5.384, 9.648], [3.72, 8.236, 7.296], [5.812, 5.594, 1.463], [8.518, 0.373, 4.61], [10.579, 7.754, 4.604], [10.071, 9.927, 6.302], [7.132, 2.211, 3.399], [3.618, 6.928, 1.836], [4.131, 0.163, 6.104], [6.065, 7.364, 8.317], [7.476, 10.364, 2.32], [9.569, 5.527, 0.09], [0.162, 7.699, 7.242], [6.376, 1.638, 5.858], [10.52, 4.667, 8.438], [1.802, 9.28, 5.716], [5.989, 8.02, 2.573], [4.581, 5.521, 6.742], [4.398, 3.459, 0.71], [0.04, 6.585, 2.223], [9.073, 2.606, 9.422], [2.21, 1.347, 3.509], [10.027, 5.32, 5.98], [1.591, 6.523, 0.219], [2.149, 1.106, 7.59], [6.482, 9.637, 6.993], [6.965, 4.245, 10.23], [4.704, 2.98, 4.44], [7.106, 1.115, 8.578], [3.773, 7.893, 9.935], [5.01, 10.437, 3.231], [5.478, 9.777, 0.737], [4.81, 5.979, 3.901], [1.749, 5.657, 5.218], [2.29, 3.656, 6.943], [3.392, 1.067, 0.392], [9.579, 0.051, 9.117], [2.533, 3.003, 9.478], [4.319, 10.366, 8.691], [9.14, 1.589, 6.985], [2.31, 6.165, 8.152], [8.022, 5.016, 7.731], [1.482, 9.436, 8.657], [0.085, 1.686, 4.864], [1.713, 2.807, 1.39], [7.473, 7.266, 6.111], [8.459, 8.39, 8.272], [9.576, 1.499, 2.441], [6.95, 4.137, 5.275], [4.487, 2.269, 7.802], [0.464, 4.057, 3.489], [2.468, 9.095, 0.927], [8.734, 5.73, 4.004]], "Sc": [[3.778, 4.902, 5.098], [3.938, 0.995, 4.277]], "Si": [[2.988, 2.663, 0.381], [6.016, 9.624, 2.299], [0.337, 8.607, 5.889], [8.721, 1.294, 8.527], [9.663, 0.782, 5.678], [5.094, 6.643, 2.475], [2.875, 2.487, 7.975], [5.464, 4.631, 0.201], [2.808, 7.517, 0.589], [0.014, 6.639, 0.608], [7.093, 8.211, 7.426], [8.182, 0.961, 3.141], [6.312, 2.775, 4.692]], "Ta": [[8.715, 4.437, 9.378], [4.293, 6.619, 8.215], [8.098, 5.525, 5.837], [3.859, 9.956, 10.501], [0.002, 5.9, 4.015], [5.66, 0.748, 7.363], [2.781, 9.855, 7.236], [1.135, 5.198, 7.155], [10.228, 8.913, 8.791], [0.665, 2.259, 3.027]]}}, "run_times": ["a learned potential's quench at 7 K/ps in LAMMPS, 4 melts to a run, 4 runs (402 atoms): 3,813 to 3,920 s each on 4 vCPUs (AMD EPYC).", "a learned potential's quench of 6 small cells in LAMMPS (79 atoms): 157 s on 4 vCPUs (AMD EPYC).", "r²SCAN relaxation, 6 runs (78 to 81 atoms): 33 to 177 s each on 16 vCPUs (AMD EPYC, Intel Xeon).", "r²SCAN single point, 6 runs (78 to 81 atoms): 5 to 18 s each on 16 vCPUs (AMD EPYC, Intel Xeon).", "HSE06 single point, 6 runs (78 to 81 atoms): 12 to 33 s each on 16 vCPUs (AMD EPYC, Intel Xeon)."]}